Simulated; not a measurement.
{"series": "Wet etching by HF₂⁻, with 4 further water molecules: Si–NH₂, with NH₂ or OH on the centre", "what_changes": "the number of OH groups on the centre", "about": "These values are gathered from the members' own records, and the series may have further members that aren't given here. A pair of members is compared in the methods that have both. The methods disagree on it if two put it in opposite orders, each by more than any stated margin, and it's otherwise too close to tell if one is within that margin. Signs are counted likewise. A percentage is null where the mean size is within the margin. Agreement between methods doesn't show that they're right.", "quantities": [{"quantity": "the free-energy barrier at 25 °C, in kJ/mol, as the largest rise from the separate reactants, their complex or an intermediate", "methods_and_checks": ["Each cluster is a free molecule, whose name gives the bond that breaks after a dash, or as atoms 1 and 2 of its SMILES, and one step's rate isn't a film's etch rate. The functionals' values are def2-TZVPD single points by PySCF 2.15.1, in SMD water unless another continuum is named, on B3LYP-D4's structures, which a learned potential proposed, and with B3LYP-D4's vibrations. Any CCSD(T) is Psi4 1.11's DLPNO, with MP2's correction to the basis limit and ωB97M-V's solvation. The separate reactants are the cluster alone, and the etchant with its waters, each at 1 mol/L but for water, which is pure. Every method's barrier is along the path whose top is the lowest found by ωB97M-V, though it may start from a minimum beside that path, and every method's highest free energy is on that same path, which needn't be the lowest by the other methods. These calculations missed their check against measurements. ωB97M-V's barriers are 13 kJ/mol (17%) off on average for molecules in water, and order 49 of 53 clearly different pairs rightly, but its differences are about as far off as the measured ones are large. Against films' etch rates it's 27 kJ/mol (30%) off for Si, Ge and their compounds, and 44 (54%) too low for metals' oxides. It orders only 24 of 35 clear pairs of films rightly, and wrongly makes nitride faster than silica in dilute HF, and Ge slower than Si in H₂O₂."], "members": [{"member": "Si(NH₂)₃–NH₂", "note": "Associative.", "ωB97M-V": 39.5, "PBE0-D3(BJ)": 37.7, "r²SCAN-D4": 29.0, "LC-ωPBE-D3(BJ)": 38.6, "ωB97M-V in C-PCM": 54.9}, {"member": "Si(OH)₃–NH₂", "note": "Associative.", "ωB97M-V": 31.8, "PBE0-D3(BJ)": 30.0, "r²SCAN-D4": 21.2, "LC-ωPBE-D3(BJ)": 35.5, "CCSD(T)": 43.2, "ωB97M-V in C-PCM": 32.4}], "agreement": {"margin": 4.0, "all methods": {"on_each_member's_sign": {"agree": 2, "disagree": 0}, "on_each_pair's_order": {"agree": 0, "disagree": 0, "too_close_to_tell": 1}}, "PBE0-D3(BJ) against ωB97M-V": {"on_each_member's_sign": {"agree": 2, "disagree": 0}, "on_each_pair's_order": {"agree": 1, "disagree": 0}, "mean_difference": -1.8, "mean_absolute_difference_as_percent_of_the_mean_size": 5.0, "mean_absolute_difference_in_changes_between_members_as_percent_of_their_mean_size": 0.0}, "r²SCAN-D4 against ωB97M-V": {"on_each_member's_sign": {"agree": 2, "disagree": 0}, "on_each_pair's_order": {"agree": 1, "disagree": 0}, "mean_difference": -10.6, "mean_absolute_difference_as_percent_of_the_mean_size": 29.6, "mean_absolute_difference_in_changes_between_members_as_percent_of_their_mean_size": 1.3}, "LC-ωPBE-D3(BJ) against ωB97M-V": {"on_each_member's_sign": {"agree": 2, "disagree": 0}, "on_each_pair's_order": {"agree": 0, "disagree": 0, "too_close_to_tell": 1}, "mean_difference": 1.4, "mean_absolute_difference_as_percent_of_the_mean_size": 6.5, "mean_absolute_difference_in_changes_between_members_as_percent_of_their_mean_size": 59.7}, "ωB97M-V in C-PCM against ωB97M-V": {"on_each_member's_sign": {"agree": 2, "disagree": 0}, "on_each_pair's_order": {"agree": 1, "disagree": 0}, "mean_difference": 8.0, "mean_absolute_difference_as_percent_of_the_mean_size": 22.4, "mean_absolute_difference_in_changes_between_members_as_percent_of_their_mean_size": 192.2}}}, {"quantity": "the path's highest free energy above the separate reactants at 25 °C, in kJ/mol", "methods_and_checks": ["Each cluster is a free molecule, whose name gives the bond that breaks after a dash, or as atoms 1 and 2 of its SMILES, and one step's rate isn't a film's etch rate. The functionals' values are def2-TZVPD single points by PySCF 2.15.1, in SMD water unless another continuum is named, on B3LYP-D4's structures, which a learned potential proposed, and with B3LYP-D4's vibrations. Any CCSD(T) is Psi4 1.11's DLPNO, with MP2's correction to the basis limit and ωB97M-V's solvation. The separate reactants are the cluster alone, and the etchant with its waters, each at 1 mol/L but for water, which is pure. Every method's barrier is along the path whose top is the lowest found by ωB97M-V, though it may start from a minimum beside that path, and every method's highest free energy is on that same path, which needn't be the lowest by the other methods. These calculations missed their check against measurements. ωB97M-V's barriers are 13 kJ/mol (17%) off on average for molecules in water, and order 49 of 53 clearly different pairs rightly, but its differences are about as far off as the measured ones are large. Against films' etch rates it's 27 kJ/mol (30%) off for Si, Ge and their compounds, and 44 (54%) too low for metals' oxides. It orders only 24 of 35 clear pairs of films rightly, and wrongly makes nitride faster than silica in dilute HF, and Ge slower than Si in H₂O₂."], "members": [{"member": "Si(NH₂)₃–NH₂", "ωB97M-V": 39.5, "PBE0-D3(BJ)": 37.7, "r²SCAN-D4": 29.0, "LC-ωPBE-D3(BJ)": 38.6, "ωB97M-V in C-PCM": 54.9}, {"member": "Si(OH)₃–NH₂", "ωB97M-V": 31.8, "PBE0-D3(BJ)": 29.7, "r²SCAN-D4": 14.6, "LC-ωPBE-D3(BJ)": 35.5, "CCSD(T)": 43.2, "ωB97M-V in C-PCM": 32.4}], "agreement": {"margin": 4.0, "all methods": {"on_each_member's_sign": {"agree": 2, "disagree": 0}, "on_each_pair's_order": {"agree": 0, "disagree": 0, "too_close_to_tell": 1}}, "PBE0-D3(BJ) against ωB97M-V": {"on_each_member's_sign": {"agree": 2, "disagree": 0}, "on_each_pair's_order": {"agree": 1, "disagree": 0}, "mean_difference": -1.95, "mean_absolute_difference_as_percent_of_the_mean_size": 5.5, "mean_absolute_difference_in_changes_between_members_as_percent_of_their_mean_size": 3.9}, "r²SCAN-D4 against ωB97M-V": {"on_each_member's_sign": {"agree": 2, "disagree": 0}, "on_each_pair's_order": {"agree": 1, "disagree": 0}, "mean_difference": -13.9, "mean_absolute_difference_as_percent_of_the_mean_size": 38.8, "mean_absolute_difference_in_changes_between_members_as_percent_of_their_mean_size": 87.0}, "LC-ωPBE-D3(BJ) against ωB97M-V": {"on_each_member's_sign": {"agree": 2, "disagree": 0}, "on_each_pair's_order": {"agree": 0, "disagree": 0, "too_close_to_tell": 1}, "mean_difference": 1.4, "mean_absolute_difference_as_percent_of_the_mean_size": 6.5, "mean_absolute_difference_in_changes_between_members_as_percent_of_their_mean_size": 59.7}, "ωB97M-V in C-PCM against ωB97M-V": {"on_each_member's_sign": {"agree": 2, "disagree": 0}, "on_each_pair's_order": {"agree": 1, "disagree": 0}, "mean_difference": 8.0, "mean_absolute_difference_as_percent_of_the_mean_size": 22.4, "mean_absolute_difference_in_changes_between_members_as_percent_of_their_mean_size": 192.2}}}]}